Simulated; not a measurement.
{"material": "F-43m ZnSe(110) on F-43m AlAs(110)", "family": "junctions of semiconductors and insulators", "design": {"substrate": "AlAs", "film": "ZnSe", "fit": 1}, "method": "One abrupt interface between two stoichiometric slabs in vacuum, at 0 K, with the film strained to the substrate. Indices are on the axes of each space group's standard setting. Each crystal was relaxed beforehand in r²SCAN+rVV10 in VASP. The learned potential PET-MAD ranked its faces and endings, and with D3 chose the arrangement, and but for magnetic metals and some other magnets set the film's thinning and inner displacements and each slab's far face, which DFT holds as they are. r²SCAN+rVV10 in our DFT code (PAW, 480 eV, dipole correction) relaxed up to 6 Å on each side of the interface, and the same atoms of each slab alone, for up to three pairs of endings. The values are those of the pair with the highest work of separation less the cost of its two cuts, which is the potential's less what the bare slabs gain in DFT. Band edges are those of the unstrained bulk crystals in HSE06, plus any spin–orbit shift from r²SCAN in VASP, lined up by the atoms' potentials in each slab's middle, and followed to the interface along any field there.", "check_against_measurements": {"summary": "The valence offsets were compared with published measurements on 103 pairs, whatever face was measured, and the conduction offsets on 40, many of them derived from measured gaps. They were 0.91 and 0.93 eV off (root mean square). Half of the valence offsets were within 0.38 eV, but 19 missed by over 1 eV, and the worst by 3.9 eV. Sorted afterwards, those with a face that is said to be made neutral by a partly filled plane, or with a warning of a field, did no better than predicting no change, and those with a gap of over 6 eV were about 1.2 eV off. The work and the dipole are unchecked. About a fifth of the library was added after this comparison: most of its magnets, ordered alloys and semimetals, every crystal of over 24 atoms, and those with Pr, Nd or a noble gas.", "properties": {"valence offset": {"bar": "missed, with a mean error in a change of 0.92 eV, against a bar of 0.35 and 1.76 for predicting no change", "least_change_taken_as_resolved": "0.95 eV"}, "conduction offset": {"bar": "missed, with a mean error in a change of 0.70 eV, against a bar of 0.35 and 1.42 for predicting no change", "least_change_taken_as_resolved": "0.95 eV"}}}, "known_limit": "Our DFT code often warns that a k-mesh, which is shifted off Γ, lacks the crystal's symmetry. For 107 bulk crystals with that warning, the HSE06 gaps were within 0.1 eV of VASP's. Its effect on the slabs is untested.", "warnings": ["Nothing tests how far the two crystals would react in time, or whether this interface could be grown. Other faces, endings or oxygen contents can give very different values."], "substrate": {"formula": "AlAs", "space_group": "F-43m", "lattice_lengths_A": [5.667, 5.667, 5.667], "face": "(110)", "cells_in_the_ending": 1, "outer_planes_before_relaxing": "AlAs, AlAs at 2.0 Å", "on_the_relaxed_bare_face": "each element's outermost atom lies at a depth of 0.0 Å for As and 0.7 Å for Al", "hse06_gap_eV": 1.98, "r2scan_rvv10_gap_without_spin_orbit_coupling_eV": 1.76, "spin_orbit_coupling_included": true, "bare_ionisation_energy_eV": 5.74, "bare_electron_affinity_eV": 3.76}, "film": {"formula": "ZnSe", "space_group": "F-43m", "lattice_lengths_A": [5.645, 5.645, 5.645], "face": "(110)", "cells_in_the_ending": 1, "outer_planes_before_relaxing": "ZnSe, ZnSe at 2.0 Å", "on_the_relaxed_bare_face": "each element's outermost atom lies at a depth of 0.0 Å for Se and 0.6 Å for Zn", "note": "The lattice lengths are the unstrained crystal's, and the bare levels the strained film's.", "hse06_gap_eV": 2.34, "r2scan_rvv10_gap_without_spin_orbit_coupling_eV": 1.87, "spin_orbit_coupling_included": true, "bare_ionisation_energy_eV": 6.17, "bare_electron_affinity_eV": 3.83}, "fit": "1 cell of ZnSe(110) on 1 of AlAs(110), with [1-10] along [1-10], in 22.7 Å² and 38 atoms; the film is strained by +0.4% and +0.4% in the plane and −0.2% along its normal", "values": {"valence_offset_eV": -0.53, "conduction_offset_eV": -0.17, "work_of_separation_J_per_m2": 1.53, "shortest_distance_across_A": 2.4, "interface_dipole_eV": -0.11, "alignment": "staggered (type II), with the lower conduction edge in ZnSe and the higher valence edge in AlAs"}, "standard_errors": {}, "definitions": {"valence_offset_eV": "The film's valence edge less the substrate's.", "conduction_offset_eV": "The film's conduction edge less the substrate's.", "work_of_separation_J_per_m2": "The energy to part the interface into two relaxed slabs, with the film still strained.", "shortest_distance_across_A": "The shortest distance between an atom of the substrate and one of the film.", "interface_dipole_eV": "How far joining raises the film's levels against the substrate's, from where a common vacuum level puts them."}, "search": ["the learned potential PET-MAD, with D3's dispersion, relaxed 32 placings, and has a work of separation of 1.54 J/m² for this one", "AlAs ends, before relaxing and in one cell of its face, in AlAs, AlAs at 2.0 Å", "ZnSe ends, before relaxing and in one cell of its face, in ZnSe, ZnSe at 2.0 Å"], "other_endings": [], "bonding": "shortest distance across 2.40 Å (Zn–As, the film's atom first); contacts within 1.17 times their covalent radii and 0.7 Å of both atoms' shortest: Zn–As 4.4 per nm² at 2.40 Å, Se–Al 4.4 per nm² at 2.45 Å", "structure": {"cell_A": [[4.007, 0.0, 0.0], [0.0, 5.667, 0.0], [0.0, 0.0, 50.4]], "symbols": "Al As Al As Al As Al As Al As Al As Al As Al As Al As Zn Se Zn Se Zn Se Zn Se Zn Se Zn Se Zn Se Zn Se Zn Se Zn Se", "substrate_atoms": 18, "positions_from_the_learned_potential_A": [[4.0, 5.24, 7.75], [2.0, 4.08, 7.07], [2.0, 2.85, 9.2], [4.01, 1.43, 9.31], [0.0, 5.65, 11.31], [2.0, 4.22, 11.27], [2.0, 2.83, 13.3], [0.0, 1.42, 13.3], [0.0, 0.0, 15.3], [2.0, 4.25, 15.3], [2.0, 2.83, 17.3], [0.0, 1.42, 17.3], [0.0, 5.67, 19.3], [2.0, 4.25, 19.29], [2.0, 2.84, 21.29], [4.01, 1.42, 21.3], [4.01, 5.6, 23.25], [2.0, 4.22, 23.29], [4.0, 5.1, 42.7], [2.0, 3.98, 43.33], [2.01, 2.69, 41.26], [0.0, 1.27, 41.17], [0.0, 5.51, 39.17], [2.0, 4.09, 39.22], [2.0, 2.68, 37.21], [4.01, 1.27, 37.21], [0.0, 5.52, 35.22], [2.0, 4.11, 35.22], [2.0, 2.68, 33.23], [4.01, 1.27, 33.23], [0.0, 5.52, 31.23], [2.0, 4.11, 31.23], [2.0, 2.68, 29.26], [4.01, 1.27, 29.24], [0.0, 5.5, 27.27], [2.0, 4.1, 27.27], [2.0, 2.77, 25.21], [4.01, 1.3, 25.28]], "relaxed_positions_A": [[4.0, 5.24, 7.75], [2.0, 4.08, 7.07], [2.0, 2.85, 9.2], [4.01, 1.43, 9.31], [0.0, 5.65, 11.31], [2.0, 4.22, 11.27], [2.0, 2.83, 13.3], [0.0, 1.42, 13.3], [0.0, 0.0, 15.3], [2.0, 4.25, 15.3], [2.0, 2.83, 17.3], [0.0, 1.42, 17.3], [0.0, 5.67, 19.3], [2.0, 4.25, 19.29], [2.0, 2.84, 21.29], [4.01, 1.42, 21.3], [4.01, 5.6, 23.25], [2.0, 4.22, 23.29], [4.0, 5.1, 42.7], [2.0, 3.98, 43.33], [2.01, 2.69, 41.26], [0.0, 1.27, 41.17], [0.0, 5.51, 39.17], [2.0, 4.09, 39.22], [2.0, 2.68, 37.21], [4.01, 1.27, 37.21], [0.0, 5.52, 35.22], [2.0, 4.11, 35.22], [2.0, 2.68, 33.23], [4.01, 1.27, 33.23], [0.0, 5.52, 31.23], [2.0, 4.11, 31.23], [2.0, 2.68, 29.26], [4.01, 1.27, 29.24], [0.0, 5.5, 27.27], [2.0, 4.1, 27.27], [2.0, 2.77, 25.21], [4.01, 1.3, 25.28]], "largest_force_eV_per_A": 0.052}, "run_times": ["structure search with the learned potential PET-MAD and D3 (38 atoms): 114 s on 16 vCPUs (AMD EPYC).", "r²SCAN+rVV10 potentials and edges of a bulk crystal in our DFT code, 2 runs (2 atoms): 4 to 5 s each on 16 vCPUs (AMD EPYC, Intel Xeon).", "HSE06 band edges of a bulk crystal in our DFT code, 2 runs (2 atoms): 6 s each on 16 vCPUs (AMD EPYC).", "r²SCAN+rVV10 relaxation of a slab in our DFT code, 3 runs (18 to 38 atoms): 14 to 25 s each on 16 vCPUs (AMD EPYC).", "r²SCAN+rVV10 single point of a slab in our DFT code, 3 runs (18 to 38 atoms): 8 to 22 s each on 16 vCPUs (AMD EPYC)."]}